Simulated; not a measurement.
{"material": "amorphous As₄₅Te₅₅", "family": "chalcogenide glasses", "design": {"Ge": 0, "As": 45, "Sb": 0, "Si": 0, "Ga": 0, "chalcogens": {"Te": 100}}, "nominal_atomic_percent": {"As": 45, "Te": 55.0}, "method": "One small cell of this glass, which a learned potential quenched from the melt. r²SCAN-D3 in the DFT code relaxed the atoms without spin, in a cell whose volume the potential had set, and HSE06 was run on the result. A gap lies between a cell's highest filled and lowest empty levels at Γ. The gap without tail states leaves about four orbitals per hundred atoms out of each band. The formation energy is from the elements' crystals, with no correction. The quench is many orders of magnitude faster than any real melt's, and the glass has no hydrogen or pores, so a deposited film may be denser or lighter. This composition may crystallise or unmix when it is really melted. In tests r²SCAN-D3 lowered the potential's resting cells by 20 to 75 meV/atom, so the potential's structures are approximate.", "check_against_measurements": "None of these values has been checked against measurements.", "atoms_in_the_cell": {"As": 36, "Te": 44}, "shows_crystalline_order": false, "formation_energy_ev_per_atom": 0.116, "r2scan_gap_ev": 0.315, "r2scan_gap_without_tail_states_ev": 0.942, "hse06_gap_ev": 0.462, "hse06_gap_without_tail_states_ev": 1.252, "relaxation": {"converged": true, "steps": 20, "energy_change_ev": -2.316, "largest_force_left_ev_per_angstrom": 0.049}, "structure_from_the_learned_potential": {"cubic_cell_side_angstrom": 13.676, "positions_angstrom": {"As": [[5.098, 0.898, 3.771], [12.232, 8.693, 2.283], [12.225, 10.572, 0.615], [11.117, 5.689, 9.775], [1.928, 0.782, 5.631], [1.058, 6.556, 7.059], [7.59, 5.441, 11.562], [10.19, 11.309, 1.921], [2.857, 1.235, 11.518], [3.572, 7.979, 4.886], [3.075, 11.054, 3.422], [5.499, 8.78, 13.45], [3.754, 2.47, 5.132], [8.658, 0.754, 2.999], [9.757, 8.891, 2.405], [12.152, 8.412, 6.261], [6.888, 13.528, 6.416], [12.395, 2.701, 7.556], [6.952, 2.492, 3.51], [12.541, 6.442, 1.252], [2.111, 4.918, 12.489], [9.262, 8.125, 0.069], [10.33, 5.878, 0.212], [2.051, 10.139, 7.789], [0.5, 3.493, 9.138], [3.861, 10.678, 13.564], [1.957, 4.254, 7.265], [5.021, 2.33, 7.354], [8.805, 1.315, 7.078], [11.841, 11.971, 5.261], [5.015, 11.599, 1.91], [10.92, 10.904, 8.672], [3.137, 7.912, 7.354], [2.963, 10.435, 10.151], [6.47, 2.914, 1.037], [7.23, 6.276, 9.251]], "Te": [[0.061, 2.709, 5.219], [1.394, 6.455, 4.441], [4.357, 1.352, 1.258], [5.544, 3.772, 11.671], [0.647, 11.19, 11.187], [11.472, 0.384, 11.265], [9.459, 7.693, 9.345], [5.609, 5.397, 1.359], [12.409, 12.815, 7.679], [0.065, 10.146, 5.022], [2.086, 9.55, 1.447], [7.569, 7.596, 5.633], [2.824, 5.018, 1.382], [10.283, 1.569, 4.909], [5.348, 6.008, 5.176], [7.8, 12.283, 4.265], [5.887, 8.492, 9.741], [3.099, 7.838, 10.727], [1.572, 1.101, 9.198], [10.352, 1.626, 13.475], [1.581, 13.079, 13.002], [1.614, 13.254, 3.251], [9.441, 3.807, 10.612], [12.825, 8.963, 8.775], [7.199, 11.504, 8.102], [7.314, 3.46, 6.699], [11.713, 5.493, 3.639], [12.119, 0.677, 1.708], [0.717, 7.138, 12.224], [7.135, 10.294, 12.004], [7.056, 1.381, 10.941], [6.177, 9.253, 2.251], [10.075, 10.095, 6.103], [9.178, 12.897, 10.137], [3.674, 11.892, 6.639], [0.029, 3.305, 12.65], [4.168, 4.505, 8.69], [11.137, 9.277, 12.304], [11.243, 5.046, 7.202], [0.296, 2.81, 1.704], [8.258, 12.141, 0.31], [9.18, 5.221, 2.496], [4.869, 13.343, 10.778], [5.843, 9.883, 6.068]]}}, "structure_relaxed_by_dft": {"cubic_cell_side_angstrom": 13.676, "positions_angstrom": {"As": [[4.966, 1.079, 4.009], [12.182, 8.726, 2.15], [12.237, 10.662, 0.59], [11.092, 5.595, 9.662], [1.767, 0.934, 5.702], [1.204, 6.619, 6.731], [7.66, 5.313, 11.768], [10.229, 11.116, 1.999], [2.548, 1.464, 11.55], [3.818, 8.269, 5.144], [3.123, 11.142, 3.422], [5.614, 8.833, 0.166], [3.482, 2.695, 5.212], [8.565, 0.858, 3.279], [9.72, 8.685, 2.05], [12.606, 7.983, 6.256], [6.863, 13.391, 6.698], [12.273, 2.666, 7.46], [6.887, 2.623, 3.698], [12.831, 6.577, 1.137], [2.026, 4.979, 12.329], [9.436, 8.087, 13.343], [10.952, 6.161, 13.203], [2.072, 10.016, 7.941], [0.272, 3.512, 9.079], [3.98, 10.671, 13.648], [1.773, 4.261, 7.246], [4.716, 2.357, 7.398], [8.65, 1.324, 7.278], [12.271, 11.654, 5.113], [5.069, 11.775, 1.961], [10.925, 10.518, 8.398], [3.238, 7.848, 7.523], [3.134, 10.318, 10.202], [6.444, 2.777, 1.198], [7.089, 6.358, 9.491]], "Te": [[13.551, 2.701, 5.072], [1.809, 6.389, 4.209], [4.232, 1.437, 1.497], [5.673, 3.636, 11.967], [0.852, 11.315, 10.954], [11.212, 0.339, 10.794], [9.391, 7.613, 9.472], [5.539, 5.364, 1.043], [12.372, 12.557, 7.616], [0.468, 9.831, 5.087], [2.075, 9.689, 1.504], [7.568, 7.227, 6.246], [2.797, 5.259, 1.211], [10.203, 1.447, 5.204], [5.42, 6.187, 4.9], [7.641, 12.348, 4.405], [6.031, 8.684, 10.101], [3.326, 7.889, 11.236], [1.447, 1.176, 9.163], [10.529, 2.032, 13.122], [1.313, 13.229, 12.898], [1.514, 13.362, 3.331], [9.332, 3.707, 10.481], [12.76, 8.521, 8.809], [7.694, 11.475, 8.34], [7.094, 3.44, 6.92], [11.533, 5.241, 3.134], [11.802, 0.986, 1.692], [0.586, 7.134, 11.986], [7.199, 10.466, 12.471], [6.629, 1.643, 10.177], [6.191, 9.458, 2.661], [10.393, 9.876, 5.87], [8.712, 12.863, 10.689], [3.761, 11.745, 6.864], [13.441, 3.592, 12.627], [3.974, 4.615, 8.567], [11.127, 9.664, 12.135], [11.059, 4.986, 7.093], [0.632, 2.195, 1.261], [8.288, 12.296, 0.717], [9.576, 4.658, 1.24], [4.666, 13.597, 11.263], [5.913, 9.824, 6.324]]}}, "run_times": ["a learned potential's quench at 0.5 K/ps in LAMMPS, 4 melts to a run, 4 runs (400 atoms): 4,947 to 4,981 s each on 4 vCPUs (Intel Xeon).", "a learned potential's quench of 6 small cells in LAMMPS (80 atoms): 234 s on 4 vCPUs (AMD EPYC).", "r²SCAN-D3 relaxation, 6 runs (80 atoms): 118 to 449 s each on 16 vCPUs (AMD EPYC, Intel Xeon).", "r²SCAN-D3 single point, 6 runs (80 atoms): 11 to 20 s each on 16 vCPUs (AMD EPYC, Intel Xeon).", "HSE06 single point, 6 runs (80 atoms): 24 to 90 s each on 16 vCPUs (AMD EPYC, Intel Xeon)."]}